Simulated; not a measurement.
{"subject": "Segregation of Y to the Σ9 (114)[1-10] symmetric tilt boundary of Mo (bcc)", "series": ["Guests at the Σ9 (114)[1-10] symmetric tilt boundary of Mo (bcc), in which the guest changes", "Y at the grain boundaries of Mo (bcc), in which the boundary changes", "Y at the Σ9 (114)[1-10] symmetric tilt boundary of bcc metals, in which the host changes"], "method": "Plane-wave PAW r²SCAN, at a cutoff of 450 eV, with no spin–orbit coupling, zero-point energy or entropy. The periodic cell has 144 sites and one guest for every 0.84 nm² of the boundary, 8.9 Å from its images. Its size is fixed, and its second boundary, whose atoms are held, is 13.6 Å away. The learned potential PET-MAD proposed forms at the boundary from 25 starts. r²SCAN relaxed 5 of those forms, mostly the likeliest to be lowest. The perfect crystal, in a cell of 128 sites, was searched likewise. The starts had the guest both on sites and in holes, and an atom that it replaces goes to the perfect crystal. A guest beside a vacancy wasn't tried, and a large one may lie lower there. Relaxations ran to 0.015 eV/Å, looser than the program's default, on 5 k-points with a Gaussian smearing of 0.25 eV. Each energy is a single point on 24 k-points, at a smearing of 0.15 eV, with a search for lower electronic states, extrapolated to no smearing. In those the program solves a few k-points and interpolates to the rest, which isn't its default, and the search's trials take a coarser mesh. The other cells' meshes are about as dense. The other methods are such single points on r²SCAN's lowest structures, scaled to their own volume of Mo: PBEsol (300 eV, lengths × 0.9932) and RPBE (300 eV, lengths × 1.008). Neighbours are an element's atoms up to 1.25 times as far as its nearest. A segregation energy is a form's energy less that of the guest's lowest form in the perfect crystal, so a negative one means that the boundary binds it. Whether the guest would dissolve or precipitate isn't tested.", "known_errors": "In our tests on 14 cases in metals, twice the area moved the lowest segregation energy by 0.04 eV on average (6% of the mean size, and at most 0.20 eV), and the change in the work of separation by 0.05 eV on average (5% of the mean size, and at most 0.39 eV). Harder searches on other potentials found a form over 0.05 eV lower, in the bulk or at the boundary, in none of 40 random cases, and on the faces in 1 of 40.", "lab_check": "This sort missed its lab check, of segregation energies in metals. Differences between guests' enthalpies in one metal were off by 0.43 eV, or 139% of their measured size. The median of three of our higher-energy boundaries stood for a polycrystal. Ours is the lowest site's energy at 0 K, while a measurement is made hot, and averages over many sites.", "clean_boundary": {"method": "r²SCAN", "crystal": "bcc", "sigma": 9, "disorientation_deg": 38.94, "energy_J_m2": 2.092, "excess_volume_A": 0.28, "work_of_separation_J_m2": 4.62, "roomiest_hole_radius_A": 2.16, "roomiest_hole_radius_in_the_bulk_A": 1.76, "repeat_in_coincidence_cells": 1, "found_by": "A search of 4,079 trials on interatomic potentials, ranked by the learned PET-MAD, varied the grains' slide, the boundary's number of atoms and its repeat, at the crystal's composition. r²SCAN relaxed the lowest candidates, and this is the lowest of those that ended soundly, or the simplest that ties with it."}, "in_the_perfect_crystal": [{"form": "in place of Mo", "r²SCAN": {"site_without_the_guest": {"neighbours": "14 Mo at a mean 2.91 Å", "Voronoi_volume_A3": 15.6}, "guest_to_neighbours_A": {"Mo": [2.81, 2.81, 2.81, 2.81, 2.81, 2.81, 2.81, 2.81, 3.18, 3.18, 3.18, 3.18, 3.18, 3.18]}, "guest_Voronoi_volume_A3": 16.9, "largest_move_of_the_host_A": 0.08, "guest_Bader_charge_e": 1.23, "guest_Hirshfeld_moment_muB": 0.0}, "PBEsol": {"guest_Hirshfeld_moment_muB": 0.0}, "RPBE": {"guest_Hirshfeld_moment_muB": 0.0}}], "at_the_boundary": [{"form": "in place of Mo, 0.3 Å from the plane (the roomiest site)", "such_places_per_nm2": 4.75, "r²SCAN": {"site_without_the_guest": {"neighbours": "12 Mo at a mean 3.05 Å", "Voronoi_volume_A3": 19.3}, "guest_to_neighbours_A": {"Mo": [2.88, 3.02, 3.09, 3.11, 3.12, 3.13, 3.13, 3.14, 3.14, 3.16, 3.2, 3.34, 3.34, 3.37, 3.37]}, "guest_Voronoi_volume_A3": 20.9, "largest_move_of_the_host_A": 0.26, "guest_Bader_charge_e": 1.53, "guest_Hirshfeld_moment_muB": 0.0, "segregation_energy_eV": -2.62}, "PBEsol": {"guest_Hirshfeld_moment_muB": 0.0}, "RPBE": {"guest_Hirshfeld_moment_muB": 0.0}}, {"form": "on a site of Mo, whose atom it has pushed into a hole, 0.3 Å from the plane", "such_places_per_nm2": 4.75, "r²SCAN": {"site_without_the_guest": {"neighbours": "12 Mo at a mean 3.05 Å", "Voronoi_volume_A3": 19.3}, "guest_to_neighbours_A": {"Mo": [2.96, 3.13, 3.14, 3.16, 3.16, 3.17, 3.18, 3.18, 3.18, 3.24, 3.24, 3.26, 3.26, 3.37, 3.37, 3.39, 3.39]}, "guest_Voronoi_volume_A3": 21.2, "largest_move_of_the_host_but_for_the_pushed_atom_A": 1.21, "guest_Bader_charge_e": 1.58, "guest_Hirshfeld_moment_muB": 0.0, "segregation_energy_eV": -1.56}}, {"form": "in place of Mo, 1.5 Å from the plane", "such_places_per_nm2": 4.75, "r²SCAN": {"site_without_the_guest": {"neighbours": "13 Mo at a mean 2.90 Å", "Voronoi_volume_A3": 16.2}, "guest_off_that_site_A": 0.65, "guest_to_neighbours_A": {"Mo": [2.71, 2.9, 3.06, 3.06, 3.08, 3.17, 3.17, 3.19, 3.19, 3.27, 3.36, 3.36]}, "guest_Voronoi_volume_A3": 20.9, "largest_move_of_the_host_A": 0.74, "guest_Bader_charge_e": 1.46, "guest_Hirshfeld_moment_muB": 0.0, "segregation_energy_eV": -1.39}}, {"form": "in place of Mo, 1.3 Å from the plane", "such_places_per_nm2": 4.75, "r²SCAN": {"site_without_the_guest": {"neighbours": "9 Mo at a mean 2.82 Å", "Voronoi_volume_A3": 16.7}, "guest_off_that_site_A": 0.75, "guest_to_neighbours_A": {"Mo": [2.66, 2.93, 3.05, 3.06, 3.06, 3.15, 3.15, 3.18, 3.18]}, "guest_Voronoi_volume_A3": 20.9, "largest_move_of_the_host_A": 0.84, "guest_Bader_charge_e": 1.44, "guest_Hirshfeld_moment_muB": 0.0, "segregation_energy_eV": -1.25}}, {"form": "in place of Mo, on the plane (the tightest site)", "such_places_per_nm2": 4.75, "r²SCAN": {"site_without_the_guest": {"neighbours": "11 Mo at a mean 2.78 Å", "Voronoi_volume_A3": 15.1}, "guest_to_neighbours_A": {"Mo": [2.61, 2.67, 2.81, 2.81, 2.82, 2.82, 3.02, 3.09, 3.09, 3.1, 3.11]}, "guest_Voronoi_volume_A3": 17.6, "largest_move_of_the_host_A": 0.26, "guest_Bader_charge_e": 1.06, "guest_Hirshfeld_moment_muB": 0.0, "segregation_energy_eV": 0.69}}], "lowest_form": {"segregation_energy_eV": {"r²SCAN": -2.62, "PBEsol": -2.44, "RPBE": -2.46}, "agreement": "The methods agree on the sign. In r²SCAN, PBEsol and RPBE the boundary binds the guest. They span 0.18 eV, or 7% of the largest."}, "cohesion": {"method": "The cell is parted at the weakest cut that was found for the clean boundary (others may be as weak) by 13 Å of vacuum, with a dipole correction, and relaxed. The change in the work of separation is the guest's energy on the faces less that in its lowest form at the boundary (Rice and Wang's measure), so a positive one strengthens it and a negative one embrittles it. This is ideal brittle parting, with no plasticity, and it matters only as far as the guest gathers there. r²SCAN relaxed 4 of the potential's forms on the faces.", "lab_check": "This sort passed its lab check, of the sign of a guest's effect on cohesion in metals. Most of those measurements are loose, and the size of the change is unchecked.", "with_the_guest_in_its_lowest_form_on_or_just_under_either_face": {"form": "in place of Mo, 0.6 Å beyond the outermost plane of a face", "r²SCAN": {"site_without_the_guest": {"neighbours": "5 Mo at a mean 2.65 Å"}, "guest_off_that_site_A": 0.63, "guest_to_neighbours_A": {"Mo": [2.99, 3.03, 3.03, 3.04, 3.3, 3.31, 3.49]}, "largest_move_of_the_host_A": 0.12, "guest_Bader_charge_e": 1.33, "guest_Hirshfeld_moment_muB": 0.1, "change_in_work_function_eV": -0.53, "segregation_energy_eV": -3.36}, "PBEsol": {"guest_Hirshfeld_moment_muB": 0.0}, "RPBE": {"guest_Hirshfeld_moment_muB": 0.0}, "change_in_work_of_separation_eV_per_guest": {"r²SCAN": -0.74, "PBEsol": -0.8, "RPBE": -0.61}, "at_this_coverage": {"r²SCAN": {"J_m2": -0.14, "percent_of_the_clean_work": -3.0}}, "agreement": "The methods agree on the sign. In r²SCAN, PBEsol and RPBE it lowers the work of separation of the boundary. They span 0.19 eV, or 24% of the largest."}, "with_the_guest_left_where_that_cut_finds_it": {"form": "in place of Mo, in the outermost plane of a face", "r²SCAN": {"site_without_the_guest": {"neighbours": "8 Mo at a mean 2.81 Å"}, "guest_off_that_site_A": 0.71, "guest_to_neighbours_A": {"Mo": [3.04, 3.05, 3.11, 3.11, 3.16, 3.26, 3.26, 3.3, 3.3, 3.67]}, "largest_move_of_the_host_A": 0.55, "guest_Bader_charge_e": 1.46, "guest_Hirshfeld_moment_muB": 0.0, "change_in_work_function_eV": -0.19, "segregation_energy_eV": -3.33}, "PBEsol": {"guest_Hirshfeld_moment_muB": 0.0}, "RPBE": {"guest_Hirshfeld_moment_muB": 0.0}, "change_in_work_of_separation_eV_per_guest": {"r²SCAN": -0.71, "PBEsol": -0.76, "RPBE": -0.6}, "at_this_coverage": {"r²SCAN": {"J_m2": -0.14, "percent_of_the_clean_work": -2.9}}, "agreement": "The methods agree on the sign. In r²SCAN, PBEsol and RPBE it lowers the work of this parting, which isn't the easiest. They span 0.16 eV, or 21% of the largest."}}, "structure": {"about": "The lowest form at the boundary, relaxed in r²SCAN, in Å, from the guest outwards. The boundary is normal to z.", "cell": [[8.912, 0.0, 0.0], [0.0, 9.452, 0.0], [0.0, 0.0, 27.294]], "atoms": "Y 0.00 0.00 0.00; Mo 0.00 -2.88 -0.03; Mo 0.00 2.67 1.41; Mo 0.00 2.77 -1.37; Mo 2.29 0.48 2.06; Mo -2.29 0.48 2.06; Mo -2.29 0.56 -2.05; Mo 2.29 0.56 -2.05; Mo -2.27 2.17 0.00; Mo 2.27 2.17 0.00; Mo 0.00 -1.51 -2.77; Mo 0.00 -1.59 2.78; Mo 2.23 -2.07 -1.38; Mo -2.23 -2.07 -1.38; Mo 2.22 -2.13 1.38; Mo -2.23 -2.13 1.38; Mo 0.00 1.11 -3.45; Mo 0.00 1.02 3.48; Mo 4.45 -0.01 0.11; Mo 0.00 -4.21 -2.12; Mo 2.23 3.14 2.81; Mo -2.24 3.14 2.81; Mo 0.00 -4.30 2.09; Mo -2.23 3.24 -2.77; Mo 2.24 3.24 -2.77; Mo 2.23 -0.95 -4.25; Mo -2.23 -0.95 -4.25; Mo 2.23 -1.05 4.28; Mo -2.23 -1.05 4.28; Mo -4.46 -2.64 -0.02; Mo 2.27 -4.72 0.28; Mo -2.28 -4.72 0.28; Mo 4.45 2.66 1.40; Mo -4.45 2.76 -1.37; Mo -4.46 -1.51 -2.77; Mo 4.45 -1.60 2.78; Mo -2.24 -3.62 -3.50; Mo 2.24 -3.62 -3.50; Mo 2.23 -3.70 3.50; Mo -2.24 -3.70 3.50; Mo 0.00 3.68 4.30; Mo 2.22 1.56 5.00; Mo -2.22 1.56 5.00; Mo 2.22 1.65 -4.98; Mo -2.22 1.65 -4.98; Mo 0.00 3.77 -4.28; Mo 4.45 1.01 3.48; Mo -4.46 1.11 -3.46; Mo 0.00 -0.44 -5.73; Mo 0.00 -0.55 5.74; Mo 0.00 -3.06 -4.98; Mo 0.00 -3.16 4.98; Mo -4.46 -4.18 -2.06; Mo 4.45 -4.26 2.04; Mo 0.00 2.07 6.46; Mo 0.00 2.16 -6.43; Mo 4.45 3.67 4.29; Mo 4.46 3.77 -4.27; Mo 4.45 -0.44 -5.73; Mo 2.23 -2.55 -6.44; Mo -2.23 -2.55 -6.44; Mo 4.46 -0.55 5.74; Mo 2.23 -2.65 6.45; Mo -2.23 -2.65 6.46; Mo 4.45 -3.07 -4.99; Mo 4.45 -3.17 4.98; Mo 2.22 4.18 5.75; Mo -2.23 4.18 5.75; Mo 2.22 4.28 -5.73; Mo -2.23 4.28 -5.73; Mo 2.23 0.09 -7.22; Mo -2.23 0.09 -7.22; Mo -2.23 -0.01 7.25; Mo 2.23 -0.01 7.25; Mo 4.45 2.07 6.45; Mo 4.46 2.17 -6.43; Mo 0.00 -2.02 -7.94; Mo 0.00 -2.12 7.95; Mo 0.00 -4.64 -7.23; Mo 0.00 4.72 7.25; Mo 2.23 2.60 7.96; Mo -2.23 2.60 7.96; Mo -2.23 2.70 -7.94; Mo 2.23 2.70 -7.94; Mo 0.00 0.50 8.70; Mo 0.00 0.61 -8.70; Mo -4.46 -2.02 -7.94; Mo 4.45 -2.12 7.95; Mo 4.46 -4.64 -7.23; Mo 4.46 4.72 7.25; Mo 2.23 -1.51 -9.40; Mo -2.23 -1.51 -9.40; Mo 4.45 0.50 8.70; Mo 4.46 0.61 -8.70; Mo 2.23 -1.62 9.42; Mo -2.23 -1.62 9.42; Mo -2.23 -4.12 -8.70; Mo 2.23 -4.12 -8.70; Mo 0.00 3.10 9.42; Mo 2.23 -4.23 8.70; Mo -2.23 -4.23 8.70; Mo 0.00 3.21 -9.40; Mo -2.23 1.14 -10.19; Mo 2.23 1.14 -10.19; Mo -2.23 1.04 10.21; Mo 2.23 1.04 10.21; Mo 0.00 -3.58 -10.19; Mo 0.00 -3.69 10.21; Mo 4.45 3.10 9.42; Mo 4.46 3.21 -9.40; Mo 0.00 -0.98 -10.88; Mo 0.00 -1.08 10.91; Mo -4.46 -3.58 -10.19; Mo -2.23 3.74 -10.89; Mo 2.23 3.64 10.92; Mo -2.23 3.64 10.92; Mo 2.23 3.74 -10.89; Mo 0.00 1.61 11.62; Mo 4.46 -3.69 10.21; Mo 0.00 1.71 -11.66; Mo -4.46 -0.98 -10.88; Mo 4.46 -1.08 10.92; Mo 2.23 -3.11 11.62; Mo -2.23 -3.11 11.62; Mo 2.23 -3.02 -11.65; Mo -2.23 -3.02 -11.66; Mo 2.23 -0.45 -12.27; Mo -2.23 -0.45 -12.27; Mo 2.23 -0.56 12.29; Mo -2.23 -0.56 12.29; Mo 4.45 1.61 11.62; Mo 4.46 1.71 -11.66; Mo 0.00 4.16 12.29; Mo 0.00 4.28 -12.27; Mo 0.00 0.06 13.64; Mo 0.00 -2.57 -13.43; Mo 4.45 4.16 12.29; Mo 4.45 4.28 -12.27; Mo 2.23 2.15 -13.43; Mo -2.23 2.15 -13.43; Mo 4.45 0.06 13.64; Mo 4.45 -2.57 -13.43; Mo 2.23 -4.67 13.64; Mo -2.23 -4.67 13.64"}, "run_times": ["relaxations with the learned potential PET-MAD, which propose the guest's sites, 3 runs (128 to 144 atoms): 59 to 178 s each on 16 vCPUs (AMD EPYC, Intel Xeon).", "r²SCAN relaxation, 14 runs (128 to 145 atoms): 177 to 1,959 s each on 8 vCPUs (AMD EPYC, AMD EPYC 9755, Intel Xeon).", "r²SCAN single point, with a search for lower electronic states, in the DFT code, 7 runs (128 to 145 atoms): 340 to 2,421 s each on 16 vCPUs (AMD EPYC, Intel Xeon).", "PBEsol stresses of the perfect crystal, for its lattice, in the DFT code (1 atoms): 5 s on 16 vCPUs (AMD EPYC).", "PBEsol single point, with a search for lower electronic states, in the DFT code, 4 runs (128 to 144 atoms): 144 to 2,522 s each on 16 vCPUs (AMD EPYC, Intel Xeon).", "RPBE stresses of the perfect crystal, for its lattice, in the DFT code (1 atoms): 4 s on 16 vCPUs (AMD EPYC).", "RPBE single point, with a search for lower electronic states, in the DFT code, 4 runs (128 to 144 atoms): 100 to 2,598 s each on 16 vCPUs (AMD EPYC, Intel Xeon).", "r²SCAN single point, with a search for lower electronic states, in the DFT code (144 atoms): 48 s on one H200.", "PBEsol single point, with a search for lower electronic states, in the DFT code, 3 runs (144 atoms): 27 to 33 s each on one H100.", "RPBE single point, with a search for lower electronic states, in the DFT code (144 atoms): 27 s on one H200.", "r²SCAN relaxation (144 atoms): 19 s on one H200.", "r²SCAN relaxation, 4 runs (144 to 145 atoms): 462 to 1,351 s each on 16 vCPUs (AMD EPYC, Intel Xeon).", "r²SCAN relaxation, 3 runs (144 atoms): 30 to 32 s each on one H100.", "r²SCAN single point, with a search for lower electronic states, in the DFT code, 3 runs (144 atoms): 96 to 180 s each on one H100.", "RPBE single point, with a search for lower electronic states, in the DFT code, 2 runs (144 atoms): 38 s each on one H100."]}